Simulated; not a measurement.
{"material": "amorphous Si₈₉Al₁₁ oxynitride with 26% N", "family": "silicate, aluminate and oxynitride glasses", "design": {"Al": 11, "Mg": 0, "Sr": 0, "La": 0, "Y": 0, "Sc": 0, "Ta": 0, "Ti": 0, "nitrogen": 26}, "nominal_atomic_percent": {"Si": 32.71, "Al": 4.04, "O": 46.81, "N": 16.45}, "method": "One small cell of this glass, which a learned potential quenched from the melt. r²SCAN in the DFT code relaxed the atoms without spin, in a cell whose volume the potential had set, and HSE06 was run on the result. A gap lies between a cell's highest filled and lowest empty levels at Γ, so tail and defect states count. The formation energy is from the elements' crystals and O₂ and N₂ molecules, with no correction. The quench is many orders of magnitude faster than any real melt's, and the glass has no hydrogen or pores, so a deposited film may be denser or lighter. This composition may crystallise, unmix or lose nitrogen when it is really melted.", "check_against_measurements": "None of these values has been checked against measurements.", "atoms_in_the_cell": {"Al": 3, "N": 13, "O": 37, "Si": 26}, "shows_crystalline_order": false, "formation_energy_ev_per_atom": -2.341, "r2scan_gap_ev": 3.655, "hse06_gap_ev": 4.606, "relaxation": {"converged": true, "steps": 6, "energy_change_ev": -0.105, "largest_force_left_ev_per_angstrom": 0.057}, "structure_from_the_learned_potential": {"cubic_cell_side_angstrom": 10.134, "positions_angstrom": {"Al": [[1.8, 9.04, 9.861], [7.864, 4.845, 0.791], [2.866, 7.434, 2.216]], "N": [[4.979, 9.137, 6.81], [8.231, 4.054, 2.464], [7.404, 1.016, 8.864], [1.565, 8.298, 3.314], [1.964, 0.63, 0.331], [6.558, 8.992, 4.051], [7.805, 1.201, 2.937], [9.188, 8.162, 4.941], [7.202, 6.256, 3.884], [4.664, 0.11, 9.45], [8.742, 2.197, 6.554], [6.702, 3.195, 4.67], [3.872, 2.61, 4.646]], "O": [[3.2, 8.725, 1.003], [4.998, 6.651, 7.732], [9.328, 9.708, 7.312], [3.952, 1.145, 2.068], [5.139, 4.49, 3.093], [7.586, 3.725, 9.63], [2.555, 9.028, 8.298], [4.437, 6.887, 2.713], [6.494, 5.858, 1.25], [0.037, 1.602, 8.803], [1.34, 9.323, 5.768], [3.478, 4.234, 0.507], [4.763, 5.028, 5.63], [6.34, 2.961, 7.335], [2.139, 0.992, 4.14], [9.286, 5.74, 0.394], [3.264, 0.999, 6.824], [9.791, 6.321, 3.149], [2.316, 3.31, 2.666], [1.743, 5.829, 1.471], [3.895, 9.456, 4.496], [4.073, 4.344, 8.016], [6.653, 8.479, 8.853], [0.652, 7.939, 0.319], [0.965, 3.307, 0.524], [1.262, 2.675, 5.898], [6.692, 9.66, 1.137], [7.063, 7.545, 6.362], [9.345, 4.286, 4.821], [0.291, 7.303, 7.19], [8.864, 8.812, 2.479], [1.4, 5.851, 9.068], [2.53, 5.959, 6.692], [2.578, 2.555, 8.835], [0.191, 4.614, 7.148], [5.221, 2.67, 9.647], [6.238, 0.882, 5.686]], "Si": [[2.093, 4.179, 1.315], [5.8, 5.972, 2.696], [4.087, 5.553, 6.994], [10.078, 8.634, 6.323], [8.92, 1.048, 7.913], [6.683, 2.636, 8.911], [3.592, 0.232, 0.715], [0.58, 6.351, 0.254], [2.652, 1.917, 5.669], [7.555, 2.741, 3.238], [6.402, 9.893, 9.661], [9.946, 7.949, 3.39], [5.414, 9.681, 5.195], [3.839, 9.912, 7.855], [9.929, 3.433, 6.098], [3.859, 3.44, 9.289], [2.248, 9.4, 4.421], [1.093, 5.927, 7.477], [5.102, 3.849, 4.576], [5.956, 7.931, 7.485], [8.644, 5.244, 3.629], [1.319, 1.99, 9.716], [7.477, 9.747, 2.632], [3.157, 2.031, 3.187], [7.489, 7.72, 4.789], [7.047, 2.249, 6.054]]}}, "structure_relaxed_by_dft": {"cubic_cell_side_angstrom": 10.134, "positions_angstrom": {"Al": [[1.789, 9.032, 9.887], [7.866, 4.828, 0.779], [2.897, 7.465, 2.242]], "N": [[4.969, 9.13, 6.821], [8.241, 4.066, 2.467], [7.405, 0.998, 8.865], [1.56, 8.31, 3.32], [1.949, 0.625, 0.365], [6.559, 8.988, 4.069], [7.714, 1.214, 2.869], [9.183, 8.146, 4.956], [7.207, 6.267, 3.873], [4.664, 0.11, 9.451], [8.742, 2.201, 6.569], [6.725, 3.22, 4.686], [3.885, 2.639, 4.638]], "O": [[3.225, 8.727, 1.004], [4.977, 6.643, 7.752], [9.319, 9.7, 7.32], [3.97, 1.138, 2.074], [5.166, 4.482, 3.077], [7.623, 3.689, 9.628], [2.54, 9.051, 8.316], [4.46, 6.893, 2.726], [6.493, 5.842, 1.231], [0.049, 1.576, 8.802], [1.324, 9.348, 5.765], [3.48, 4.235, 0.463], [4.767, 5.067, 5.609], [6.339, 2.955, 7.342], [2.15, 1.019, 4.156], [9.282, 5.739, 0.359], [3.27, 1.011, 6.818], [9.792, 6.33, 3.142], [2.338, 3.291, 2.622], [1.726, 5.795, 1.471], [3.886, 9.453, 4.497], [4.053, 4.3, 7.957], [6.646, 8.456, 8.853], [0.657, 7.925, 0.362], [0.962, 3.31, 0.496], [1.271, 2.707, 5.909], [6.668, 9.613, 1.13], [7.038, 7.527, 6.366], [9.349, 4.322, 4.851], [0.306, 7.312, 7.194], [8.84, 8.817, 2.498], [1.422, 5.88, 9.069], [2.528, 5.975, 6.69], [2.593, 2.516, 8.844], [0.196, 4.62, 7.183], [5.235, 2.675, 9.639], [6.222, 0.897, 5.686]], "Si": [[2.102, 4.164, 1.278], [5.82, 5.971, 2.677], [4.077, 5.552, 6.987], [10.07, 8.633, 6.33], [8.919, 1.039, 7.921], [6.694, 2.627, 8.912], [3.587, 0.228, 0.721], [0.579, 6.336, 0.252], [2.66, 1.937, 5.66], [7.553, 2.749, 3.224], [6.405, 9.868, 9.658], [9.932, 7.954, 3.4], [5.415, 9.683, 5.211], [3.832, 9.915, 7.864], [9.922, 3.457, 6.117], [3.869, 3.424, 9.255], [2.242, 9.413, 4.43], [1.099, 5.936, 7.485], [5.133, 3.88, 4.574], [5.947, 7.911, 7.493], [8.64, 5.25, 3.635], [1.321, 1.98, 9.713], [7.44, 9.738, 2.627], [3.181, 2.039, 3.181], [7.475, 7.708, 4.8], [7.041, 2.257, 6.057]]}}, "run_times": ["a learned potential's quench at 7 K/ps in LAMMPS, 4 melts to a run, 4 runs (400 to 403 atoms): 4,050 to 5,487 s each on 4 vCPUs (AMD EPYC).", "a learned potential's quench of 6 small cells in LAMMPS (79 atoms): 349 s on 4 vCPUs (AMD EPYC).", "r²SCAN relaxation, 6 runs (79 atoms): 10 to 52 s each on 16 vCPUs (AMD EPYC, Intel Xeon).", "r²SCAN single point, 6 runs (79 atoms): 5 to 11 s each on 16 vCPUs (AMD EPYC, Intel Xeon).", "HSE06 single point, 6 runs (79 atoms): 12 to 21 s each on 16 vCPUs (AMD EPYC, Intel Xeon)."]}